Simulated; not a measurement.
{"material": "amorphous Si₂₀Ge₁₄Sb₁₀S₄₅.₉Se₁₀.₁", "family": "chalcogenide glasses", "design": {"Ge": 14, "As": 0, "Sb": 10, "Si": 20, "Ga": 0, "chalcogens": {"S": 82, "Se": 18}}, "nominal_atomic_percent": {"Si": 20, "Ge": 14, "Sb": 10, "S": 45.92, "Se": 10.08}, "method": "One small cell of this glass, which a learned potential quenched from the melt. r²SCAN-D3 in the DFT code relaxed the atoms without spin, in a cell whose volume the potential had set, and HSE06 was run on the result. A gap lies between a cell's highest filled and lowest empty levels at Γ. The gap without tail states leaves about four orbitals per hundred atoms out of each band. The formation energy is from the elements' crystals, with no correction. The quench is many orders of magnitude faster than any real melt's, and the glass has no hydrogen or pores, so a deposited film may be denser or lighter. This composition may crystallise or unmix when it is really melted. In tests r²SCAN-D3 lowered the potential's resting cells by 20 to 75 meV/atom, so the potential's structures are approximate.", "check_against_measurements": "None of these values has been checked against measurements.", "atoms_in_the_cell": {"Ge": 11, "S": 37, "Sb": 8, "Se": 8, "Si": 16}, "shows_crystalline_order": false, "formation_energy_ev_per_atom": -0.42, "r2scan_gap_ev": 1.63, "r2scan_gap_without_tail_states_ev": 2.134, "hse06_gap_ev": 2.057, "hse06_gap_without_tail_states_ev": 2.584, "relaxation": {"converged": true, "steps": 8, "energy_change_ev": -0.951, "largest_force_left_ev_per_angstrom": 0.062}, "structure_from_the_learned_potential": {"cubic_cell_side_angstrom": 13.433, "positions_angstrom": {"Ge": [[7.351, 10.523, 11.505], [13.108, 3.556, 5.523], [2.84, 2.783, 8.199], [10.651, 11.618, 11.04], [3.222, 1.307, 10.358], [3.663, 4.799, 6.933], [12.907, 7.842, 0.955], [12.455, 9.645, 5.706], [1.832, 6.986, 0.716], [7.646, 1.982, 7.423], [1.464, 5.418, 5.893]], "S": [[12.707, 1.012, 1.397], [10.03, 12.292, 1.123], [11.373, 4.921, 7.909], [4.621, 8.084, 5.842], [8.648, 4.254, 10.154], [7.086, 10.207, 7.374], [9.793, 10.963, 8.971], [8.505, 12.755, 11.467], [1.307, 1.478, 11.692], [0.504, 2.472, 7.673], [11.936, 3.112, 10.481], [9.373, 5.744, 2.811], [7.084, 0.708, 0.883], [2.356, 2.792, 1.394], [0.395, 4.72, 12.657], [10.844, 8.424, 6.845], [9.637, 1.947, 3.038], [1.054, 2.075, 4.317], [5.787, 6.176, 3.321], [13.074, 10.746, 7.79], [6.835, 10.883, 0.291], [4.336, 11.574, 6.333], [1.998, 5.542, 3.675], [9.628, 9.649, 12.134], [7.359, 0.015, 6.274], [9.703, 9.102, 2.208], [9.955, 2.785, 13.356], [11.189, 6.764, 13.344], [5.759, 12.738, 9.378], [12.409, 4.091, 2.296], [12.495, 7.507, 3.175], [1.12, 5.518, 9.268], [3.483, 4.191, 11.753], [4.207, 9.455, 9.064], [2.306, 12.644, 9.173], [3.592, 11.231, 11.826], [6.765, 3.641, 1.486]], "Sb": [[7.789, 6.052, 6.957], [7.56, 3.698, 5.422], [5.512, 5.69, 8.639], [1.198, 11.508, 11.241], [6.486, 3.099, 9.591], [4.729, 3.384, 4.956], [0.992, 9.158, 9.488], [6.864, 7.825, 4.821]], "Se": [[9.923, 1.544, 7.955], [1.082, 7.932, 6.048], [2.442, 7.64, 11.794], [12.709, 10.168, 0.421], [3.977, 1.442, 6.544], [12.084, 8.426, 10.249], [7.602, 6.943, 0.184], [2.392, 8.739, 2.398]], "Si": [[10.442, 10.259, 0.601], [8.421, 2.296, 1.328], [0.444, 2.518, 2.357], [11.181, 2.472, 1.652], [1.848, 5.513, 11.301], [5.036, 9.714, 7.095], [1.893, 3.171, 12.786], [4.048, 11.492, 9.786], [1.114, 7.463, 3.789], [8.158, 12.493, 0.131], [13.037, 4.005, 8.908], [10.298, 3.453, 9.109], [6.142, 12.141, 7.337], [7.377, 5.607, 2.019], [9.606, 7.187, 1.238], [11.345, 9.651, 8.472]]}}, "structure_relaxed_by_dft": {"cubic_cell_side_angstrom": 13.433, "positions_angstrom": {"Ge": [[7.428, 10.454, 11.654], [13.028, 3.578, 5.566], [2.732, 2.747, 8.239], [10.621, 11.625, 11.027], [3.229, 1.356, 10.381], [3.548, 4.743, 6.99], [13.019, 7.823, 1.065], [12.645, 9.735, 5.633], [1.976, 6.942, 0.804], [7.621, 2.035, 7.236], [1.43, 5.523, 5.905]], "S": [[12.806, 1.023, 1.543], [10.102, 12.339, 1.144], [11.226, 4.887, 8.015], [4.565, 8.016, 5.706], [8.507, 4.082, 10.233], [7.045, 10.117, 7.092], [9.701, 10.926, 8.992], [8.436, 12.708, 11.509], [1.267, 1.417, 11.678], [0.363, 2.462, 7.625], [11.828, 2.895, 10.48], [9.269, 5.906, 3.015], [7.144, 0.743, 0.986], [2.39, 2.849, 1.386], [0.259, 4.623, 12.656], [10.83, 8.67, 6.616], [9.707, 2.016, 3.119], [1.174, 2.218, 4.437], [5.729, 6.13, 3.254], [13.081, 10.811, 7.868], [6.834, 10.938, 0.431], [4.314, 11.592, 6.141], [2.202, 5.718, 3.75], [9.73, 9.669, 12.205], [7.34, 0.043, 6.118], [9.709, 9.173, 2.274], [10.05, 2.829, 0.016], [11.235, 6.754, 0.131], [5.837, 12.618, 9.211], [12.5, 4.123, 2.382], [12.693, 7.653, 3.322], [0.948, 5.429, 9.305], [3.366, 4.198, 11.766], [4.126, 9.465, 8.851], [2.338, 12.656, 9.126], [3.751, 11.181, 11.717], [6.824, 3.664, 1.469]], "Sb": [[7.741, 5.9, 6.903], [7.388, 3.666, 5.207], [5.48, 5.587, 8.616], [1.322, 11.42, 11.112], [6.398, 2.957, 9.458], [4.547, 3.272, 4.974], [0.975, 9.031, 9.428], [6.86, 7.716, 4.8]], "Se": [[9.828, 1.489, 7.967], [1.271, 8.097, 6.017], [2.246, 7.628, 11.71], [12.783, 10.205, 0.599], [4.119, 1.42, 6.801], [12.009, 8.434, 10.169], [7.702, 6.903, 0.174], [2.516, 8.94, 2.277]], "Si": [[10.526, 10.303, 0.664], [8.491, 2.34, 1.388], [0.554, 2.572, 2.461], [11.273, 2.487, 1.743], [1.672, 5.465, 11.319], [4.96, 9.703, 6.872], [1.791, 3.12, 12.795], [4.095, 11.466, 9.647], [1.361, 7.669, 3.742], [8.185, 12.511, 0.222], [12.875, 3.913, 8.952], [10.186, 3.358, 9.167], [6.154, 12.092, 7.135], [7.388, 5.63, 2.033], [9.615, 7.258, 1.356], [11.305, 9.701, 8.405]]}}, "run_times": ["a learned potential's quench at 0.5 K/ps in LAMMPS, 4 melts to a run, 4 runs (399 to 401 atoms): 5,370 to 5,612 s each on 4 vCPUs (AMD EPYC).", "a learned potential's quench of 6 small cells in LAMMPS (80 atoms): 194 s on 4 vCPUs (AMD EPYC).", "r²SCAN-D3 relaxation, 6 runs (79 to 81 atoms): 52 to 640 s each on 16 vCPUs (Intel Xeon).", "r²SCAN-D3 single point, 6 runs (79 to 81 atoms): 8 to 12 s each on 16 vCPUs (AMD EPYC, Intel Xeon).", "HSE06 single point, 6 runs (79 to 81 atoms): 20 to 44 s each on 16 vCPUs (AMD EPYC, Intel Xeon)."]}